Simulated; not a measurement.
{"property": "how strain changes a point defect's energies", "host": "β-Ga2O3", "formula": "Ga2O3", "defect": "Ge on a site of Ga paired with an interstitial O", "symbol": "Ge_Ga–O_i", "method": "Plane-wave PAW DFT, in a supercell of 170 sites with one k-point away from Γ, Gaussian smearing of 0.01 eV and no symmetry, at 0 K and without vibrations, dispersion or spin–orbit coupling. Each charge starts from its own lowest site, structure and spin, which a search of many sites, rebonded shapes and random moves had found in r²SCAN and HSE06, without strain and with an older build. HSE06 relaxed the atoms to 0.005 eV/Å without strain, and to 0.01 at each strain of the series. DD-r²SCAN and r²SCAN each moved the atoms again, without strain. Each method has its own lattice and elastic constants, and its cutoff's middle is 510 eV in HSE06, 570 eV in DD-r²SCAN and 570 eV in r²SCAN. DD-r²SCAN is a dielectric-dependent global hybrid on r²SCAN, whose 26.5% of exact exchange is the inverse of r²SCAN's optical permittivity. G₀W₀ gives only the slope of the host's gap, on r²SCAN's orbitals and lattice and among 4×2×2 k-points, and warned that its gap or screening isn't converged. Each relaxed cell was searched for lower electronic states, with an open shell's net spin held. A strained one starts from the unstrained structure and magnetic order, so another form may come lower under strain. Dipoles come from the stress less the perfect supercell's, averaged over the defect's own symmetry. Charged formation energies have Kumagai and Oba's correction, with r²SCAN's static permittivity and its slope in the strain. Their dipoles take the band edge's own slope, in place of the program's estimated offset.", "known_error": "Against measurements, and as a share of their mean size, HSE06 missed the volumes of 12 dopants in Si, Ge, GaAs and diamond by 20% on average, the pressure shifts of 16 levels in Si, Ge, GaAs and InP by 19%, and the traceless dipoles of 6 defects in Si and diamond by 26%, with every clear sign right. Most of those levels' shifts are largely the band's own. No other host was checked, and so no oxide or nitride.", "definitions": "Strain and stress are positive in tension. The conventional cell's a lies along x and its b in the plane of x and y, and tensors are listed as xx, yy, zz, yz, xz and xy. The elastic dipole is minus the formation energy's slope in the strain, with the atoms' chemical potentials fixed. The relaxation volume is that energy's slope in the pressure, where 1 Å³ is 6.24 meV/GPa. It's the crystal's change of volume at a fixed number of sites. An atom's listed neighbours are only its nearest, and may leave out bonds that are over about a tenth longer. A charged defect's values depend on where its electrons go, and have the Fermi level tied to the valence band's top unless they name the conduction band. Where a strain splits either edge, dipoles and slopes take its mean, while the series takes the highest valence state and the lowest conduction one. Under biaxial strain the crystal is a film on the named plane with a free face, and under uniaxial stress a bar along the named direction with free sides, both by linear elasticity. The values hold only for the printed form and its copies under the host's symmetry. Any form on an unlike site or along an unlike bond wasn't strained, though it can lie close in energy and have slopes of the other sign.", "notes": ["At the charge +2: In the search this pair lay above its separated parts at every Fermi level, so it isn't bound, and would last only while they can't move.", "All the methods share a supercell and k-point that needn't have the host's symmetry. Where an unpaired electron has nearly equal orbitals to choose from, that can pick one or turn the dipole.", "In HSE06 a first series tipped the charge +2 into a form that is 0.31 eV lower even without strain, and all its values are for that form.", "At a biaxial strain of -2% in HSE06, the charge -1 may have changed its form, as an atom moved 0.48 Å and its energy is 100 meV lower than the stresses account for."], "host_crystal": {"space_group": "C2/m", "a_b_c_Å": {"HSE06": [12.279, 3.042, 5.808], "DD-r²SCAN": [12.163, 3.017, 5.77], "r²SCAN": [12.256, 3.04, 5.809]}, "β_in_HSE06_degrees": 103.8, "volume_per_atom_Å3": {"HSE06": 10.53, "DD-r²SCAN": 10.28, "r²SCAN": 10.51}, "bulk_modulus_GPa": {"HSE06": 181, "DD-r²SCAN": 197, "r²SCAN": 181}, "elastic_constants_in_HSE06_GPa": {"C11": 246, "C12": 127, "C13": 135, "C15": -19, "C22": 357, "C23": 81, "C25": 14, "C33": 358, "C35": 8, "C44": 52, "C46": 18, "C55": 76, "C66": 99}, "band_gap_eV": {"HSE06": 4.19, "DD-r²SCAN": 5.74, "r²SCAN": 3.02}, "gap_under_pressure_meV_per_GPa": {"HSE06": 46.3, "DD-r²SCAN": 44.7, "r²SCAN": 45.0, "G₀W₀": 53.8}, "dipole_to_add_per_unit_charge_for_the_conduction_band_in_HSE06_eV": [8.4, 7.8, 9.0, 0.0, -0.6, 0.0]}, "states": [{"charge": 2, "net_spin_μB": 1, "structure_in_HSE06": {"point_group_within_0.04_Å": "1", "in_words": "One Ge has 4 O at 1.75 to 1.78 Å, and lies on a site of Ga, which in the perfect crystal has 4 neighbours at a mean 1.84 Å. One O has 1 O at 1.29 Å and 2 Ga at 2.05 to 2.06 Å, and lies 0.65 Å from a site of O, which in the perfect crystal has 3 neighbours at a mean 1.91 Å. One O has 1 O at 1.29 Å and 1 Ga at 2.00 Å, and lies 0.83 Å from a site of O, which in the perfect crystal has 3 neighbours at a mean 1.91 Å. The host's other largest moves are Ga by 0.56 Å. The largest moments, in μB, are 0.49 on O and 0.40 on O.", "nearest_atoms_Å": ["Ge 1.82 1.08 0.55", "O -1.11 0.08 -0.35", "O -0.76 -1.16 -0.20", "O 1.38 1.06 -1.14", "O 2.75 2.54 0.85", "O 2.75 -0.38 0.86", "O 0.49 1.05 1.74", "Ga -1.46 -2.15 1.39", "Ga -1.75 -0.36 -2.25", "Ga -1.51 1.23 1.31"]}, "Bader_charges_and_volumes_in_HSE06": "Ge +2.51 e and 7.5 Å³; O -0.45 e and 9.8 Å³; O -0.35 e and 9.7 Å³; the perfect host's Ga +2.01 e and 7.7 Å³; the perfect host's O -1.34 e and 12.4 Å³", "elastic_dipole_eV": {"HSE06": [8.1, 12.0, 11.2, -1.5, 2.5, -2.4], "DD-r²SCAN": [8.5, 13.0, 11.3, -1.7, 2.8, -2.6], "r²SCAN": [7.3, 11.7, 10.7, -1.7, 2.5, -2.3]}, "relaxation_volume_Å3": {"HSE06": 9.0, "DD-r²SCAN": 8.6, "r²SCAN": 8.5}, "relaxation_volume_with_the_Fermi_level_at_the_conduction_band_Å3": {"HSE06": 23.8, "DD-r²SCAN": 23.0, "r²SCAN": 22.9}, "slopes_of_the_formation_energy": {"meV_per_%_of_biaxial_strain": {"(0 0 1)": {"HSE06": -136, "DD-r²SCAN": -149, "r²SCAN": -127}}, "meV_per_%_of_strain_under_uniaxial_stress": {"[1 0 0]": {"HSE06": -18, "DD-r²SCAN": -21, "r²SCAN": -13}}}}, {"charge": 1, "net_spin_μB": 0, "structure_in_HSE06": {"point_group_within_0.1_Å": "1", "in_words": "One Ge has 6 O at 1.83 to 1.97 Å, and lies 0.22 Å from a site of Ga, which in the perfect crystal has 6 neighbours at a mean 2.00 Å. One O has 1 O at 1.40 Å and 1 Ge at 1.83 Å, and lies 0.84 Å from a site of O, which in the perfect crystal has 3 neighbours at a mean 1.91 Å. One O has 1 O at 1.40 Å and 2 Ga at 1.88 to 1.93 Å, and lies 0.60 Å from a site of O, which in the perfect crystal has 3 neighbours at a mean 1.91 Å. The host's other largest moves are Ga by 0.35 Å.", "nearest_atoms_Å": ["O -0.53 0.04 0.31", "O 0.21 -1.10 0.64", "Ge 0.30 1.06 -0.96", "O 0.51 2.39 -2.25", "Ga 0.59 -0.70 2.44", "O 2.12 0.90 -0.48", "O 0.03 2.49 0.26", "Ga 0.36 -2.32 -0.85", "O 0.48 -0.50 -2.14", "O -1.58 1.05 -1.56"]}, "Bader_charges_and_volumes_in_HSE06": "Ge +2.58 e and 6.1 Å³; O -0.68 e and 10.2 Å³; O -0.73 e and 10.0 Å³", "elastic_dipole_eV": {"HSE06": [4.2, 13.0, 9.0, -2.6, 0.7, -4.3], "DD-r²SCAN": [4.3, 13.8, 9.2, -2.8, 0.8, -4.7], "r²SCAN": [4.4, 13.1, 9.0, -2.5, 0.6, -4.5]}, "relaxation_volume_Å3": {"HSE06": 7.1, "DD-r²SCAN": 6.8, "r²SCAN": 7.2}, "relaxation_volume_with_the_Fermi_level_at_the_conduction_band_Å3": {"HSE06": 14.5, "DD-r²SCAN": 14.0, "r²SCAN": 14.4}, "slopes_of_the_formation_energy": {"meV_per_%_of_biaxial_strain": {"(0 0 1)": {"HSE06": -119, "DD-r²SCAN": -124, "r²SCAN": -119}}, "meV_per_%_of_strain_under_uniaxial_stress": {"[1 0 0]": {"HSE06": 22, "DD-r²SCAN": 23, "r²SCAN": 22}}}}, {"charge": -1, "net_spin_μB": 0, "structure_in_HSE06": {"point_group_within_0.1_Å": "1", "in_words": "One Ge has 5 O at 1.79 to 1.86 Å, and lies 0.17 Å from a site of Ga, which in the perfect crystal has 4 neighbours at a mean 1.84 Å. One O has 3 Ga at 1.82 to 1.91 Å, and lies 0.57 Å from a site of O, which in the perfect crystal has 3 neighbours at a mean 1.91 Å. One O lies between the sites, with 1 Ge at 1.79 Å and 2 Ga at 1.91 to 2.01 Å. The host's other largest moves are Ga by 0.43 Å, O by 0.42 Å and O by 0.35 Å.", "nearest_atoms_Å": ["Ge 1.44 0.92 0.35", "O -1.93 -0.48 -0.06", "O 0.45 -0.44 -0.30", "O 1.38 1.33 -1.41", "Ga -1.86 -0.47 -1.88", "O 2.61 -0.41 0.80", "O 0.21 1.12 1.72", "O 2.43 2.44 0.72", "Ga 1.44 -1.92 0.38", "Ga -1.77 1.06 1.06", "Ga -1.76 -2.02 1.06", "Ga 1.27 -0.50 -2.13", "O 1.29 -2.28 -1.45"]}, "Bader_charges_and_volumes_in_HSE06": "Ge +2.55 e and 6.7 Å³; O -1.32 e and 11.2 Å³; O -1.34 e and 10.8 Å³", "elastic_dipole_eV": {"HSE06": [10.4, 15.1, 12.9, -0.1, -3.7, 0.4], "DD-r²SCAN": [10.5, 15.8, 13.3, 0.0, -4.4, 0.5], "r²SCAN": [10.4, 15.2, 12.9, -0.1, -3.9, 0.4]}, "relaxation_volume_Å3": {"HSE06": 10.9, "DD-r²SCAN": 10.3, "r²SCAN": 10.9}, "relaxation_volume_with_the_Fermi_level_at_the_conduction_band_Å3": {"HSE06": 3.5, "DD-r²SCAN": 3.1, "r²SCAN": 3.7}, "slopes_of_the_formation_energy": {"meV_per_%_of_biaxial_strain": {"(0 0 1)": {"HSE06": -171, "DD-r²SCAN": -173, "r²SCAN": -169}}, "meV_per_%_of_strain_under_uniaxial_stress": {"[1 0 0]": {"HSE06": -6, "DD-r²SCAN": -2, "r²SCAN": -3}}}}], "levels": [{"transition": "(+2/+1)", "notes": ["These charges' lowest forms are different centres, on unlike sites. So this level and its shifts hold only if the defect can move from one to the other."], "above_the_valence_band_eV": {"HSE06": 1.19, "DD-r²SCAN": 1.87, "r²SCAN": 0.38}, "growth_of_its_distance_from_the_valence_band_meV_per_GPa": {"HSE06": -12, "DD-r²SCAN": -11, "r²SCAN": -8}, "growth_of_its_distance_from_the_conduction_band_meV_per_GPa": {"HSE06": 58, "DD-r²SCAN": 56, "r²SCAN": 53}}, {"transition": "(+1/-1)", "notes": ["These charges' lowest forms are different centres, on unlike sites. So this level and its shifts hold only if the defect can move from one to the other."], "above_the_valence_band_eV": {"HSE06": 2.68, "DD-r²SCAN": 3.36, "r²SCAN": 1.73}, "growth_of_its_distance_from_the_valence_band_meV_per_GPa": {"HSE06": 12, "DD-r²SCAN": 11, "r²SCAN": 12}, "growth_of_its_distance_from_the_conduction_band_meV_per_GPa": {"HSE06": 34, "DD-r²SCAN": 34, "r²SCAN": 34}}], "agreement_of_the_methods": "Each of the defect's volumes and slopes has 3 methods. Of the 15 that aren't close to zero, they agree on every sign, and their range is a median 6% of the largest size. They agree on the order of the charges' volumes.", "series_in_HSE06": {"hydrostatic_pressure": {"volume_change_%": [-1.5, 0.0, 1.5], "pressure_GPa": [2.8, 0.0, -2.63], "band_gap_eV": [4.316, 4.19, 4.065], "charge_+2": {"change_in_formation_energy_meV": [155, 0, -154], "the_same_at_the_conduction_band_meV": [407, 0, -404], "mean_distance_from_Ge_to_its_4_nearest_O_Å": [1.756, 1.761, 1.766], "mean_distance_from_O_to_its_1_nearest_O_Å": [1.294, 1.295, 1.296]}, "charge_+1": {"change_in_formation_energy_meV": [124, 0, -120], "the_same_at_the_conduction_band_meV": [250, 0, -245], "mean_distance_from_Ge_to_its_6_nearest_O_Å": [1.897, 1.904, 1.911], "mean_distance_from_O_to_its_1_nearest_O_Å": [1.396, 1.398, 1.4]}, "charge_-1": {"change_in_formation_energy_meV": [184, 0, -185], "mean_distance_from_Ge_to_its_5_nearest_O_Å": [1.821, 1.826, 1.832], "mean_distance_from_O_to_its_3_nearest_Ga_Å": [1.874, 1.879, 1.885], "mean_distance_from_O_to_its_1_nearest_Ge_Å": [1.794, 1.794, 1.796]}, "(+2/+1)_between_different_centres_above_the_valence_band_eV": [1.159, 1.19, 1.224], "(+1/-1)_between_different_centres_above_the_valence_band_eV": [2.709, 2.679, 2.647]}, "biaxial_strain_on_(0 0 1)": {"strain_%": [-2.0, -1.0, 0.0, 1.0, 2.0], "stress_GPa": [-7.17, -3.62, 0.0, 3.62, 7.17], "volume_change_per_unit_strain": 1.39, "band_gap_eV": [4.386, 4.293, 4.19, 4.038, 3.861], "rise_of_the_valence_top_beyond_its_mean_slope_meV": [-2, -1, 0, 41, 98], "charge_+2": {"change_in_formation_energy_meV": [295, 142, 0, -53, -66], "the_same_at_the_conduction_band_meV": [686, 347, 0, -357, -724], "mean_distance_from_Ge_to_its_4_nearest_O_Å": [1.753, 1.757, 1.761, 1.765, 1.769], "mean_distance_from_O_to_its_1_nearest_O_Å": [1.292, 1.294, 1.295, 1.296, 1.297]}, "charge_+1": {"change_in_formation_energy_meV": [245, 121, 0, -78, -138], "the_same_at_the_conduction_band_meV": [441, 223, 0, -230, -467], "mean_distance_from_Ge_to_its_6_nearest_O_Å": [1.891, 1.897, 1.904, 1.91, 1.917], "mean_distance_from_O_to_its_1_nearest_O_Å": [1.392, 1.395, 1.398, 1.4, 1.403]}, "charge_-1": {"change_in_formation_energy_meV": [146, 168, 0, -213, -443], "mean_distance_from_Ge_to_its_5_nearest_O_Å": [1.826, 1.822, 1.826, 1.832, 1.837], "mean_distance_from_O_to_its_3_nearest_Ga_Å": [1.903, 1.876, 1.879, 1.883, 1.888], "mean_distance_from_O_to_its_1_nearest_Ge_Å": [1.825, 1.793, 1.794, 1.797, 1.801]}, "(+2/+1)_between_different_centres_above_the_valence_band_eV": [1.141, 1.169, 1.19, 1.165, 1.118], "(+1/-1)_between_different_centres_above_the_valence_band_eV": [2.63, 2.703, 2.679, 2.612, 2.527]}, "uniaxial_stress_along_[1 0 0]": {"strain_%": [-1.0, 0.0, 1.0], "stress_GPa": [-1.6, 0.0, 1.59], "volume_change_per_unit_strain": 0.39, "band_gap_eV": [4.221, 4.19, 4.157], "charge_+2": {"change_in_formation_energy_meV": [17, 0, -16], "the_same_at_the_conduction_band_meV": [79, 0, -82], "mean_distance_from_Ge_to_its_4_nearest_O_Å": [1.76, 1.761, 1.762], "mean_distance_from_O_to_its_1_nearest_O_Å": [1.295, 1.295, 1.295]}, "charge_+1": {"change_in_formation_energy_meV": [-23, 0, 24], "the_same_at_the_conduction_band_meV": [8, 0, -9], "mean_distance_from_Ge_to_its_6_nearest_O_Å": [1.901, 1.904, 1.907], "mean_distance_from_O_to_its_1_nearest_O_Å": [1.397, 1.398, 1.399]}, "charge_-1": {"change_in_formation_energy_meV": [4, 0, -7], "mean_distance_from_Ge_to_its_5_nearest_O_Å": [1.826, 1.826, 1.827], "mean_distance_from_O_to_its_3_nearest_Ga_Å": [1.884, 1.879, 1.875], "mean_distance_from_O_to_its_1_nearest_Ge_Å": [1.8, 1.794, 1.79]}, "(+2/+1)_between_different_centres_above_the_valence_band_eV": [1.15, 1.19, 1.23], "(+1/-1)_between_different_centres_above_the_valence_band_eV": [2.693, 2.679, 2.664]}}, "run_times": ["HSE06 relaxation and search for lower states of the perfect supercell, in the DFT code (170 atoms): 29 s on one H200.", "HSE06 relaxation and search for lower states, in the DFT code, 5 runs (171 atoms): 30 to 45 s each on one H100.", "HSE06 relaxations and searches for lower states under strain of the perfect supercell, in the DFT code, 2 runs (170 atoms): 53 to 57 s each on one H200.", "HSE06 relaxations and searches for lower states under strain of the perfect supercell, in the DFT code (170 atoms): 91 s on one H100.", "HSE06 relaxations and searches for lower states under strain, in the DFT code, 4 runs (171 atoms): 196 to 344 s each on one H100.", "DD-r²SCAN relaxation and search for lower states of the perfect supercell, in the DFT code (170 atoms): 42 s on one H200.", "DD-r²SCAN relaxation and search for lower states, in the DFT code, 3 runs (171 atoms): 43 to 64 s each on one H100.", "r²SCAN relaxation and search for lower states of the perfect supercell, in the DFT code (170 atoms): 139 s on 8 vCPUs (AMD EPYC).", "r²SCAN relaxation and search for lower states, in the DFT code, 3 runs (171 atoms): 385 to 704 s each on 8 vCPUs (Intel Xeon)."]}